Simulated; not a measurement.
{"material": "P-4m2 CdZnTe₂(001) [zincblende (100)] on Pa-3 RuSe₂(100)", "family": "junctions of semiconductors and insulators", "design": {"substrate": "RuSe2", "film": "CdZnTe2", "fit": 1}, "method": "One abrupt interface between two stoichiometric slabs in vacuum, at 0 K, with the film strained to the substrate. Indices are on the axes of each space group's standard setting. Each crystal was relaxed beforehand in r²SCAN+rVV10 in VASP. The learned potential PET-MAD ranked its faces and endings, and with D3 chose the arrangement, and but for magnetic metals and some other magnets set the film's thinning and inner displacements and each slab's far face, which DFT holds as they are. r²SCAN+rVV10 in our DFT code (PAW, 480 eV, dipole correction) relaxed up to 6 Å on each side of the interface, and the same atoms of each slab alone, for up to three pairs of endings. The values are those of the pair with the highest work of separation less the cost of its two cuts, which is the potential's less what the bare slabs gain in DFT. Band edges are those of the unstrained bulk crystals in HSE06, plus any spin–orbit shift from r²SCAN in VASP, lined up by the atoms' potentials in each slab's middle, and followed to the interface along any field there.", "check_against_measurements": {"summary": "The valence offsets were compared with published measurements on 103 pairs, whatever face was measured, and the conduction offsets on 40, many of them derived from measured gaps. They were 0.91 and 0.93 eV off (root mean square). Half of the valence offsets were within 0.38 eV, but 19 missed by over 1 eV, and the worst by 3.9 eV. Sorted afterwards, those with a face that is said to be made neutral by a partly filled plane, or with a warning of a field, did no better than predicting no change, and those with a gap of over 6 eV were about 1.2 eV off. The work and the dipole are unchecked. About a fifth of the library was added after this comparison: most of its magnets, ordered alloys and semimetals, every crystal of over 24 atoms, and those with Pr, Nd or a noble gas.", "properties": {"valence offset": {"bar": "missed, with a mean error in a change of 0.92 eV, against a bar of 0.35 and 1.76 for predicting no change", "least_change_taken_as_resolved": "0.95 eV"}, "conduction offset": {"bar": "missed, with a mean error in a change of 0.70 eV, against a bar of 0.35 and 1.42 for predicting no change", "least_change_taken_as_resolved": "0.95 eV"}}}, "warnings": ["Under this face, CdZnTe₂'s ordered cell has planes with unlike shares of Cd and Zn, where a random alloy's are alike. So its bare levels and the values belong to this ordering and ending, and needn't be the alloy's.", "CdZnTe₂ is a small ordered cell, which stands for a crystal whose mixed atoms are usually disordered. Its gap and band edges may differ from a random one's by a few tenths of an eV.", "Nothing tests how far the two crystals would react in time, or whether this interface could be grown. Other faces, endings or oxygen contents can give very different values."], "caution": "Some of these results are doubtful; see the notes after them.", "substrate": {"formula": "RuSe2", "space_group": "Pa-3", "lattice_lengths_A": [5.957, 5.957, 5.957], "face": "(100)", "cells_in_the_ending": 1, "outer_planes_before_relaxing": "Se₂, Ru₂ at 0.7 Å, Se₂ at 1.4 Å, Se₂ at 3.0 Å", "on_the_relaxed_bare_face": "each element's outermost atom lies at a depth of 0.0 Å for Se and 0.8 Å for Ru", "hse06_gap_eV": 1.23, "r2scan_rvv10_gap_without_spin_orbit_coupling_eV": 0.47, "spin_orbit_coupling_included": true, "bare_ionisation_energy_eV": 5.94, "bare_electron_affinity_eV": 4.71}, "film": {"formula": "CdZnTe2", "space_group": "P-4m2", "lattice_lengths_A": [4.431, 4.431, 6.381], "face": "(001)", "cells_in_the_ending": 2, "outer_planes_before_relaxing": "Zn, Te₂ at 1.5 Å", "on_the_relaxed_bare_face": "each element's outermost atom lies at a depth of 0.0 Å for Zn, 0.0 Å for Te and 1.9 Å for Cd", "note": "The lattice lengths are the unstrained crystal's, and the bare levels the strained film's.", "hse06_gap_eV": 1.53, "r2scan_rvv10_gap_without_spin_orbit_coupling_eV": 1.36, "spin_orbit_coupling_included": true, "bare_ionisation_energy_eV": 5.07, "bare_electron_affinity_eV": 3.54}, "fit": "2 cells of CdZnTe₂(001) on 1 of RuSe₂(100), with [110] along [010], in 35.5 Å² and 80 atoms; the film is strained by −4.9% and −4.9% in the plane and +5.7% along its normal", "values": {"valence_offset_eV": 0.36, "conduction_offset_eV": 0.67, "work_of_separation_J_per_m2": 0.97, "shortest_distance_across_A": 2.48, "interface_dipole_eV": -0.51, "alignment": "staggered (type II), with the lower conduction edge in RuSe₂ and the higher valence edge in CdZnTe₂"}, "standard_errors": {}, "definitions": {"valence_offset_eV": "The film's valence edge less the substrate's.", "conduction_offset_eV": "The film's conduction edge less the substrate's.", "work_of_separation_J_per_m2": "The energy to part the interface into two relaxed slabs, with the film still strained.", "shortest_distance_across_A": "The shortest distance between an atom of the substrate and one of the film.", "interface_dipole_eV": "How far joining raises the film's levels against the substrate's, from where a common vacuum level puts them."}, "search": ["the learned potential PET-MAD, with D3's dispersion, relaxed 32 placings, and has a work of separation of 0.91 J/m² for this one", "RuSe₂ ends, before relaxing and in one cell of its face, in Se₂, Ru₂ at 0.7 Å, Se₂ at 1.4 Å, Se₂ at 3.0 Å", "CdZnTe₂(001) is made neutral by a partly filled outer plane, and ends, before relaxing and in 2 cells of its face, in Zn, Te₂ at 1.5 Å", "CdZnTe₂'s indices are on its ordered cell's axes, and its (001) is the (100) face of its parent zincblende"], "other_endings": [], "bonding": "shortest distance across 2.48 Å (Zn–Se, the film's atom first); contacts within 1.17 times their covalent radii and 0.7 Å of both atoms' shortest: Zn–Se 5.6 per nm² at 2.48–2.76 Å, Te–Ru 5.6 per nm² at 2.83–2.92 Å", "structure": {"cell_A": [[5.957, 0.0, 0.0], [0.0, 5.957, 0.0], [0.0, 0.0, 61.44]], "symbols": "Se Se Ru Ru Se Se Se Se Ru Ru Se Se Se Se Ru Ru Se Se Se Se Ru Ru Se Se Se Se Ru Ru Se Se Se Se Ru Ru Se Se Se Se Ru Ru Se Se Se Se Ru Ru Se Se Zn Te Te Cd Cd Te Te Zn Zn Te Te Cd Cd Te Te Zn Zn Te Te Cd Cd Te Te Zn Zn Te Te Cd Cd Te Te Zn", "substrate_atoms": 48, "positions_from_the_learned_potential_A": [[3.71, 3.69, 6.58], [5.23, 0.7, 6.58], [5.89, 2.89, 7.4], [3.05, 5.87, 7.4], [2.26, 2.22, 7.91], [0.72, 5.19, 7.91], [3.7, 5.23, 9.55], [5.24, 2.26, 9.55], [0.0, 0.01, 10.24], [2.98, 2.98, 10.24], [2.25, 0.73, 10.96], [0.73, 3.71, 10.96], [3.69, 3.69, 12.51], [5.24, 0.71, 12.51], [0.0, 2.98, 13.23], [2.98, 0.0, 13.23], [2.26, 2.26, 13.94], [0.71, 5.24, 13.94], [3.69, 5.24, 15.49], [5.24, 2.26, 15.49], [0.0, 0.0, 16.2], [2.98, 2.98, 16.2], [2.26, 0.71, 16.92], [0.71, 3.69, 16.92], [3.69, 3.69, 18.47], [5.24, 0.71, 18.47], [0.0, 2.98, 19.18], [2.98, 0.0, 19.18], [2.26, 2.26, 19.9], [0.71, 5.24, 19.9], [3.69, 5.24, 21.45], [5.24, 2.26, 21.45], [0.0, 0.0, 22.16], [2.98, 2.98, 22.16], [2.26, 0.71, 22.87], [0.71, 3.69, 22.87], [3.69, 3.7, 24.43], [5.24, 0.73, 24.43], [5.96, 2.98, 25.15], [2.98, 0.0, 25.15], [2.27, 2.27, 25.86], [0.71, 5.26, 25.86], [3.71, 5.21, 27.43], [5.22, 2.21, 27.44], [0.03, 5.91, 28.09], [2.94, 2.93, 28.07], [2.29, 0.68, 28.78], [0.69, 3.68, 28.72], [4.46, 4.93, 54.86], [0.22, 3.21, 54.85], [2.74, 0.69, 54.84], [4.47, 1.95, 52.97], [1.49, 4.93, 52.97], [2.98, 3.44, 51.13], [5.94, 0.45, 51.13], [4.46, 4.93, 49.6], [1.48, 1.95, 49.6], [5.95, 3.44, 48.05], [2.97, 0.46, 48.05], [4.46, 1.95, 46.22], [1.48, 4.93, 46.22], [2.97, 3.44, 44.4], [5.95, 0.46, 44.4], [4.46, 4.93, 42.85], [1.48, 1.95, 42.85], [5.95, 3.44, 41.3], [2.97, 0.46, 41.3], [4.46, 1.95, 39.48], [1.48, 4.93, 39.48], [2.97, 3.44, 37.65], [5.95, 0.46, 37.65], [4.46, 4.93, 36.1], [1.48, 1.95, 36.1], [0.03, 3.46, 34.54], [2.89, 0.4, 34.57], [4.33, 1.99, 32.86], [1.43, 4.97, 32.61], [3.4, 3.76, 30.95], [5.66, 0.42, 30.92], [1.35, 2.31, 30.69]], "relaxed_positions_A": [[3.71, 3.69, 6.58], [5.23, 0.7, 6.58], [5.89, 2.89, 7.4], [3.05, 5.87, 7.4], [2.26, 2.22, 7.91], [0.72, 5.19, 7.91], [3.7, 5.23, 9.55], [5.24, 2.26, 9.55], [0.0, 0.01, 10.24], [2.98, 2.98, 10.24], [2.25, 0.73, 10.96], [0.73, 3.71, 10.96], [3.69, 3.69, 12.51], [5.24, 0.71, 12.51], [0.0, 2.98, 13.23], [2.98, 0.0, 13.23], [2.26, 2.26, 13.94], [0.71, 5.24, 13.94], [3.69, 5.24, 15.49], [5.24, 2.26, 15.49], [0.0, 0.0, 16.2], [2.98, 2.98, 16.2], [2.26, 0.71, 16.92], [0.71, 3.69, 16.92], [3.69, 3.69, 18.47], [5.24, 0.71, 18.47], [0.0, 2.98, 19.18], [2.98, 0.0, 19.18], [2.26, 2.26, 19.9], [0.71, 5.24, 19.9], [3.69, 5.24, 21.45], [5.24, 2.26, 21.45], [0.0, 0.0, 22.16], [2.98, 2.98, 22.16], [2.26, 0.71, 22.87], [0.71, 3.69, 22.87], [3.7, 3.7, 24.42], [5.24, 0.72, 24.42], [5.96, 2.98, 25.14], [2.99, 0.0, 25.14], [2.27, 2.26, 25.85], [0.72, 5.25, 25.85], [3.72, 5.21, 27.41], [5.22, 2.22, 27.42], [0.04, 5.91, 28.08], [2.95, 2.93, 28.08], [2.3, 0.68, 28.79], [0.7, 3.69, 28.71], [4.44, 4.89, 54.78], [0.21, 3.17, 54.76], [2.73, 0.65, 54.76], [4.45, 1.91, 52.89], [1.47, 4.89, 52.89], [2.97, 3.4, 51.05], [5.93, 0.41, 51.05], [4.45, 4.88, 49.51], [1.47, 1.91, 49.51], [5.94, 3.4, 47.97], [2.96, 0.42, 47.97], [4.45, 1.91, 46.14], [1.47, 4.88, 46.14], [2.96, 3.4, 44.31], [5.94, 0.42, 44.31], [4.45, 4.88, 42.77], [1.47, 1.91, 42.77], [5.94, 3.4, 41.22], [2.96, 0.42, 41.22], [4.45, 1.91, 39.39], [1.47, 4.88, 39.39], [2.96, 3.4, 37.57], [5.94, 0.42, 37.57], [4.45, 4.88, 36.02], [1.47, 1.91, 36.02], [0.03, 3.43, 34.46], [2.87, 0.35, 34.49], [4.29, 1.97, 32.8], [1.41, 4.95, 32.48], [3.41, 3.73, 30.84], [5.62, 0.42, 30.84], [1.27, 2.36, 30.72]], "largest_force_eV_per_A": 0.017}, "notes_on_the_results": {"warnings": ["CdZnTe₂'s bare levels, and so the dipole, are those of its partly filled plane, and may be far from a real surface's. So may the line-up, where the crystals hardly bond.", "The joined cell has rearranged, moving an atom of Zn in CdZnTe₂ by 1.5 Å, and another search could end elsewhere.", "Alone, the slab of CdZnTe₂ has rearranged, moving an atom of Zn by 1.5 Å, much as in the joined cell. Its bare levels are that slab's, and the work is measured against it."]}, "run_times": ["structure search with the learned potential PET-MAD and D3 (80 atoms): 126 s on 16 vCPUs (AMD EPYC).", "r²SCAN+rVV10 potentials and edges of a bulk crystal in our DFT code, 2 runs (4 to 12 atoms): 5 to 6 s each on 16 vCPUs (AMD EPYC).", "HSE06 band edges of a bulk crystal in our DFT code, 2 runs (4 to 12 atoms): 8 to 13 s each on 16 vCPUs (AMD EPYC).", "r²SCAN+rVV10 relaxation of a slab in our DFT code, 3 runs (32 to 80 atoms): 95 to 777 s each on 16 vCPUs (Intel Xeon).", "r²SCAN+rVV10 single point of a slab in our DFT code, 3 runs (32 to 80 atoms): 30 to 217 s each on 16 vCPUs (Intel Xeon)."]}